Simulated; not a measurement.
{"formula": "ZnTeO4", "space_group": "Pbcn", "property": "effective masses", "method": {"name": "r²SCAN without spin–orbit coupling or phonons, as the bare bands' conductivity masses, averaged over each edge's carriers at 300 K", "program": "The DFT code and BoltzTraP2 26.3.1"}, "notes": ["A carrier's mass is the harmonic mean over directions.", "The distance to the next band is the least at one k-point, among the states within 0.1 eV of the edge.", "The remaining notes are on the crystal's structure and ground state.", "The gap of an oxide of Zn, Cd, In or tetravalent Sn in r²SCAN is often half the real one."], "caution": "Some of these results are doubtful; see the notes after them.", "structure": {"cell": {"a": 4.678, "b": 5.569, "c": 10.332}, "sites": [["Zn", "4a", 0, 0, 0], ["Te", "4c", 0, 0.3085, 0.25], ["O", "8d", 0.1856, 0.2836, 0.0908], ["O", "8d", 0.2424, 0.046, 0.3244]], "relaxed_in": "r²SCAN", "starting_structure": "a guess, made by putting other elements into another crystal's structure, and relaxing or resizing it with learned potentials"}, "values": {"electron_mass_mₑ": 0.38, "electron_masses_by_direction_mₑ": {"along b": 0.33, "along c": 0.35, "along a": 0.5}, "electron_density_of_states_mass_mₑ": 0.38, "effective_density_of_conduction_states_at_300_K_per_cm3": 5.9e+18, "conduction_bottom_at": "Γ", "distance_to_the_next_conduction_band_eV": 1.19, "hole_mass_mₑ": 1.6, "hole_masses_by_direction_mₑ": {"along b": 0.81, "along a": 2.0, "along c": 9.7}, "hole_density_of_states_mass_mₑ": 2.3, "effective_density_of_valence_states_at_300_K_per_cm3": 8.6e+19, "valence_top_at": "Γ", "distance_to_the_next_valence_band_eV": 0.0}, "ground_state": {"method": "r²SCAN", "program": "dft", "energy_above_hull_meV_per_atom": 0, "magnetic_order": "none"}, "notes_on_the_results": {"notes": ["The gap of these bands, 1.27 eV, is well under HSE06's with spin–orbit coupling, 2.44, so their edges may be other states than the real ones, or have other shapes."], "on_the_method": {"known_error": "These bands' gap is far from HSE06's, which our tests don't cover, and a light band's mass can then be off by a factor of two or more."}}, "run_times": {"this_property": ["r²SCAN single point with band energies, 6 runs (24 atoms, 40 k-points): from 12 s (bands at 55 k-points) to 24 s (bands at 320 k-points) on 16 vCPUs (AMD EPYC), summing to 1.8 min.", "BoltzTraP2, band interpolation and Boltzmann transport (24 atoms, 3 bands, 370 irreducible k-points): 15 s on 4 vCPUs (AMD EPYC).", "Together these used 29 vCPU-minutes."]}}